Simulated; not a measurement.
{"material": "I4/mcm Cr₅B₃(112) on C2/c LaNbO₄(110)", "family": "metals on semiconductors and insulators", "design": {"substrate": "LaNbO4", "film": "Cr5B3", "fit": 1}, "method": "One abrupt interface between two stoichiometric slabs in vacuum, at 0 K, with the film strained to the substrate. Indices are on the axes of each space group's standard setting. Each crystal was relaxed beforehand in r²SCAN+rVV10 in VASP. The learned potential PET-MAD ranked its faces and endings, and with D3 chose the arrangement, and but for magnetic metals and some other magnets set the film's thinning and inner displacements and each slab's far face, which DFT holds as they are. r²SCAN+rVV10 in our DFT code (PAW, 480 eV, dipole correction) relaxed up to 6 Å on each side of the interface, and the same atoms of each slab alone, for up to three pairs of endings. The values are those of the pair with the highest work of separation less the cost of its two cuts, which is the potential's less what the bare slabs gain in DFT. Band edges are those of the unstrained bulk crystals in HSE06, plus any spin–orbit shift from r²SCAN in VASP, lined up by the atoms' potentials in each slab's middle, and followed to the interface along any field there.", "check_against_measurements": {"summary": "The barriers were compared with published measurements on 249 pairs, whatever face was measured and with a pair's two barriers related by its measured gap, and were 0.45 eV off for electrons and 0.53 for holes (root mean square), with the largest misses on wide gaps. Their differences between two substrates under one metal beat predicting none, though for electrons only narrowly without the gaps of over 5 eV, but those between two metals on one substrate didn't: they were 0.44 eV off against 0.38, though 70% of those measured at 0.2 eV or more had the right sign. The works were compared with those of 62 pairs, mostly from liquid drops on ceramics or glass and then raised by 28% (the median by which the solid metals' calculated surface energies exceed their liquids' measured surface tensions), and were 0.76 J/m² too high on average, most of all on nitrides, SiC and diamond, and their differences were worse than predicting none (1.04 against 0.54 J/m²). The dipole is unchecked. Where two metals' barriers were calculated to differ by 0.65 eV or more, the measured difference was typically a third of that, so a ranking of metals is the calculation's, and may not hold in real contacts. The 25 electron barriers that were calculated at 0.6 eV or less, with 1.5 eV or more for holes, were 0.5 eV too low on average. About a fifth of the library was added after this comparison: most of its magnets, ordered alloys and semimetals, every crystal of over 24 atoms, and those with Pr, Nd or a noble gas. Eleven electron barriers with those metals, seven of them Cr's, were then 0.77 eV off, or 0.43 without Cr on BN, which was 2.2 eV too low. Three more were stopped unfinished.", "properties": {"electron barrier": {"bar": "missed, with an error in a change of substrate of 0.63 eV, against a bar of 0.40 and 1.31 for predicting no change", "least_change_taken_as_resolved": "0.65 eV"}, "hole barrier": {"bar": "missed, with an error in a change of substrate of 0.80 eV, against a bar of 0.40 and 1.71 for predicting no change", "least_change_taken_as_resolved": "0.8 eV"}}, "failed": {"a barrier's change between two metals on one substrate": "an error of 0.44 eV, against a bar of 0.40 and 0.38 for predicting no change", "work of separation": "an error in a change of 1.04 J/m², against a bar of 0.45 and 0.54 for predicting no change"}}, "known_limit": "Against measurements of liquid metals on crystals with a gap, this method's works of separation did worse than predicting no change. They are those of ideal, clean faces, and can be many times the measured ones, above all on diamond, SiC and nitrides. Our DFT code often warns that a k-mesh, which is shifted off Γ, lacks the crystal's symmetry. For 107 bulk crystals with that warning, the HSE06 gaps were within 0.1 eV of VASP's. Its effect on the slabs is untested.", "warnings": ["Nothing tests how far the two crystals would react in time, or whether this interface could be grown. Other faces, endings or oxygen contents can give very different values."], "substrate": {"formula": "LaNbO4", "space_group": "C2/c", "lattice_lengths_A": [7.321, 11.467, 5.193], "face": "(110)", "cells_in_the_ending": 1, "outer_planes_before_relaxing": "LaO, O at 0.5 Å, O at 0.8 Å, NbO at 1.4 Å", "on_the_relaxed_bare_face": "each element's outermost atom lies at a depth of 0.0 Å for O, 0.3 Å for La and 1.3 Å for Nb", "hse06_gap_eV": 5.26, "r2scan_rvv10_gap_without_spin_orbit_coupling_eV": 4.21, "spin_orbit_coupling_included": true, "bare_ionisation_energy_eV": 5.93, "bare_electron_affinity_eV": 0.67}, "film": {"formula": "Cr5B3", "space_group": "I4/mcm", "lattice_lengths_A": [5.404, 5.404, 9.836], "face": "(112)", "cells_in_the_ending": 1, "outer_planes_before_relaxing": "Cr₂, Cr₃ at 0.6 Å, B at 0.8 Å, CrB₄ at 1.5 Å", "on_the_relaxed_bare_face": "each element's outermost atom lies at a depth of 0.0 Å for Cr and 0.4 Å for B", "note": "The lattice lengths are the unstrained crystal's, and the bare levels the strained film's.", "bare_work_function_eV": 3.94}, "fit": "2 cells of Cr₅B₃(112) on 3 of LaNbO₄(110), with [3-1-1] along [1-1-2], in 99.2 Å² and 272 atoms; the film is strained by +3.7% and +0.4% in the plane and −0.7% along its normal", "values": {"electron_barrier_eV": 0.92, "hole_barrier_eV": 4.34, "work_of_separation_J_per_m2": 1.81, "shortest_distance_across_A": 1.85, "interface_dipole_eV": 2.35}, "standard_errors": {}, "definitions": {"electron_barrier_eV": "The substrate's conduction edge less the Fermi level.", "hole_barrier_eV": "The Fermi level less the substrate's valence edge.", "work_of_separation_J_per_m2": "The energy to part the interface into two relaxed slabs, with the film still strained.", "shortest_distance_across_A": "The shortest distance between an atom of the substrate and one of the film.", "interface_dipole_eV": "How far joining raises the film's levels against the substrate's, from where a common vacuum level puts them."}, "search": ["the learned potential PET-MAD, with D3's dispersion, relaxed 48 placings of 3 pairs of endings, and has a work of separation of 1.69 J/m² for this one", "LaNbO₄ ends, before relaxing and in one cell of its face, in LaO, O at 0.5 Å, O at 0.8 Å, NbO at 1.4 Å", "Cr₅B₃ ends, before relaxing and in one cell of its face, in Cr₂, Cr₃ at 0.6 Å, B at 0.8 Å, CrB₄ at 1.5 Å"], "other_endings": ["in the same DFT with Cr₅B₃ ending in Cr₂B, Cr at 0.4 Å, Cr₂ at 0.8 Å, Cr₃ at 1.3 Å, which ranks 0.18 J/m² behind: electron barrier 1.35 eV, hole barrier 3.91 eV, dipole +2.94 eV and work of separation 1.64 J/m², with a bare work function of 4.96 eV for Cr₅B₃ and B–O nearest across (its joined cell's furthest atom, of O, moved 1.16 Å)", "in the same DFT with Cr₅B₃ ending in CrB₄, Cr at 0.3 Å, Cr₂B at 1.0 Å, Cr at 1.3 Å, which ranks 0.87 J/m² behind: electron barrier 2.30 eV, hole barrier 2.96 eV, dipole +2.29 eV and work of separation 0.94 J/m², with a bare work function of 5.25 eV for Cr₅B₃ and Cr–O nearest across (its joined cell's furthest atom, of O, moved 0.67 Å)"], "bonding": "shortest distance across 1.85 Å (Cr–O, the film's atom first); contacts within 1.17 times their covalent radii and 0.7 Å of both atoms' shortest: Cr–O 11.1 per nm² at 1.85–2.34 Å, Cr–La 5.0 per nm² at 2.54–3.54 Å, Cr–Nb 1.0 per nm² at 2.71 Å, B–La 2.0 per nm² at 2.94–3.08 Å", "structure": {"cell_A": [[-7.585, 6.368, 0.0], [-7.993, -6.368, 0.0], [0.0, 0.0, 44.8]], "symbols": "La O O O Nb O O Nb O O O La La O O O Nb O O Nb O O O La La O O O Nb O O Nb O O O La La O O O Nb O O Nb O O O La La O O O Nb O O Nb O O O La La O O O Nb O O Nb O O O La La O O O Nb O O Nb O O O La La O O O Nb O O Nb O O O La La O O O Nb O O Nb O O O La La O O O Nb O O Nb O O O La La O O O Nb O O Nb O O O La La O O O Nb O O Nb O O O La Cr Cr Cr B Cr B B B B Cr B Cr Cr Cr Cr Cr Cr Cr Cr B Cr B B B B Cr B Cr Cr Cr Cr Cr Cr Cr Cr B Cr B B B B Cr B Cr Cr Cr Cr Cr Cr Cr Cr B Cr B B B B Cr B Cr Cr Cr Cr Cr Cr Cr Cr B Cr B B B B Cr B Cr Cr Cr Cr Cr Cr Cr Cr B Cr B B B B Cr B Cr Cr Cr Cr Cr Cr Cr Cr B Cr B B B B Cr B Cr Cr Cr Cr Cr Cr Cr Cr B Cr B B B B Cr B Cr Cr Cr Cr Cr", "substrate_atoms": 144, "positions_from_the_learned_potential_A": [[-2.65, -1.84, 7.15], [-6.28, 0.06, 6.82], [-9.4, 2.34, 7.46], [-6.74, 2.99, 7.75], [-10.51, 0.95, 8.09], [-3.98, -0.37, 8.4], [-9.06, 4.52, 9.06], [-7.84, 3.08, 9.27], [-6.38, 1.13, 9.67], [-8.91, 1.83, 10.22], [-6.66, 3.81, 10.5], [-2.89, -0.45, 10.62], [-10.66, 2.21, 11.9], [-9.24, 4.27, 11.97], [-4.54, -0.1, 12.4], [-7.14, 0.56, 12.73], [-8.07, 4.96, 13.23], [-6.89, 3.55, 13.47], [-9.45, 2.14, 14.02], [-8.27, 0.73, 14.26], [-1.62, -1.24, 14.76], [-4.21, -0.58, 15.09], [-7.09, 1.42, 15.52], [-10.87, 3.48, 15.59], [-0.69, -0.21, 16.89], [-9.65, 1.86, 16.96], [-7.34, 3.85, 17.39], [-2.35, -1.85, 17.72], [-8.47, 2.55, 18.22], [-7.3, 1.14, 18.46], [-4.66, -0.27, 19.01], [-3.49, -1.68, 19.25], [-9.61, 2.71, 19.75], [-7.01, 3.38, 20.08], [-2.31, -0.99, 20.51], [-6.09, 1.06, 20.58], [-8.65, 3.77, 21.86], [-4.96, -0.47, 22.12], [-7.65, 1.38, 22.48], [-10.24, 2.07, 22.54], [-8.87, 0.05, 23.12], [-2.59, -1.12, 23.42], [-7.55, 3.57, 24.07], [-6.41, 2.15, 24.4], [-10.2, 0.24, 24.45], [-7.64, 0.73, 25.15], [-10.03, 2.71, 25.32], [-9.05, 4.96, 25.44], [-13.04, -1.84, 7.15], [-1.09, 0.06, 6.82], [-4.2, 2.34, 7.46], [-9.54, -3.37, 7.75], [-5.31, 0.95, 8.09], [-14.36, -0.37, 8.4], [-11.86, -1.85, 9.06], [-10.64, -3.28, 9.27], [-9.18, -5.24, 9.67], [-3.72, 1.83, 10.22], [-9.46, -2.56, 10.5], [-13.27, -0.45, 10.62], [-5.47, 2.21, 11.9], [-12.04, -2.1, 11.97], [-14.92, -0.1, 12.4], [-1.94, 0.56, 12.73], [-10.87, -1.41, 13.23], [-9.69, -2.82, 13.47], [-4.25, 2.14, 14.02], [-3.08, 0.73, 14.26], [-12.0, -1.24, 14.76], [-14.6, -0.58, 15.09], [-1.9, 1.42, 15.52], [-5.67, 3.48, 15.59], [-11.07, -0.21, 16.89], [-4.46, 1.86, 16.96], [-10.14, -2.51, 17.39], [-12.74, -1.85, 17.72], [-3.28, 2.55, 18.22], [-2.11, 1.14, 18.46], [-15.05, -0.27, 19.01], [-5.88, 4.69, 19.25], [-4.42, 2.71, 19.75], [-9.81, -2.99, 20.08], [-12.69, -0.99, 20.51], [-8.88, -5.3, 20.59], [-11.59, -2.57, 21.84], [-7.32, 5.86, 22.12], [-2.52, 1.52, 22.46], [-5.13, 2.1, 22.9], [-3.8, 0.31, 23.32], [-12.96, -1.23, 23.54], [-10.44, -2.61, 23.86], [-9.27, -4.02, 24.12], [-4.91, 0.44, 24.92], [-2.22, 1.03, 25.13], [-5.16, 3.14, 25.6], [-11.57, -1.32, 25.54], [-7.84, -1.84, 7.15], [-11.48, 0.06, 6.82], [-7.0, -4.03, 7.46], [-4.34, -3.37, 7.75], [-8.12, -5.42, 8.09], [-9.17, -0.37, 8.4], [-6.66, -1.85, 9.06], [-5.45, -3.28, 9.27], [-11.57, 1.13, 9.67], [-6.52, -4.54, 10.22], [-4.27, -2.56, 10.5], [-8.08, -0.45, 10.62], [-8.27, -4.16, 11.9], [-6.85, -2.1, 11.97], [-9.73, -0.1, 12.4], [-12.33, 0.56, 12.73], [-5.67, -1.41, 13.23], [-4.5, -2.82, 13.47], [-7.06, -4.23, 14.02], [-13.46, 0.73, 14.26], [-6.81, -1.24, 14.76], [-9.41, -0.58, 15.09], [-12.29, 1.42, 15.52], [-8.47, -2.88, 15.59], [-5.88, -0.21, 16.89], [-7.26, -4.51, 16.96], [-4.95, -2.51, 17.39], [-7.54, -1.85, 17.72], [-6.08, -3.82, 18.22], [-12.49, 1.14, 18.46], [-9.86, -0.27, 19.01], [-8.68, -1.68, 19.25], [-7.22, -3.65, 19.75], [-4.62, -2.99, 20.08], [-7.5, -0.99, 20.51], [-11.27, 1.05, 20.54], [-6.24, -2.68, 21.81], [-10.01, -0.59, 21.82], [-12.88, 1.37, 22.47], [-7.86, -4.27, 22.84], [-14.14, 0.19, 23.4], [-7.74, -1.42, 23.35], [-4.85, -2.77, 23.87], [-11.32, 2.12, 24.12], [-15.22, 0.27, 25.03], [-12.64, 1.01, 25.12], [-8.56, -3.08, 25.63], [-6.35, -1.56, 25.23], [-10.94, -0.18, 37.98], [-9.76, -4.03, 37.9], [-4.4, 2.32, 37.89], [-11.05, -2.39, 37.91], [-7.08, -0.86, 37.06], [-5.14, 0.44, 37.17], [-8.93, 0.44, 37.15], [-6.3, -2.86, 37.31], [-8.04, -2.84, 37.3], [-7.22, -4.8, 37.0], [-11.07, -3.34, 36.45], [-12.45, -1.65, 36.51], [-9.63, -1.63, 36.51], [-10.92, 0.76, 36.14], [-9.13, -4.01, 35.76], [-5.25, -4.01, 35.77], [-7.15, -2.47, 35.32], [-5.72, 0.01, 35.08], [-8.38, 0.0, 35.07], [-7.21, -4.63, 34.92], [-11.06, -3.2, 34.36], [-9.08, -2.02, 34.27], [-5.18, -2.01, 34.27], [-10.0, 1.18, 34.23], [-11.84, 1.19, 34.23], [-10.98, -0.81, 34.09], [-7.04, 0.62, 33.51], [-8.54, -4.02, 33.36], [-5.87, -4.02, 33.36], [-7.11, -1.54, 33.15], [-5.12, -0.01, 32.74], [-9.01, -0.01, 32.74], [-10.91, 1.52, 32.32], [-9.68, -2.36, 32.12], [-12.36, -2.37, 32.11], [-10.98, -0.65, 31.95], [-7.04, 0.79, 31.38], [-12.83, 2.0, 31.25], [-9.15, -4.38, 31.23], [-6.19, -1.2, 31.24], [-8.02, -1.19, 31.23], [-7.17, -3.18, 31.15], [-11.01, -1.76, 30.56], [-12.31, -0.02, 30.38], [-9.62, -0.01, 30.37], [-3.09, 2.44, 30.13], [-9.1, -2.4, 29.74], [-5.19, -2.41, 29.77], [-7.12, -0.77, 29.31], [-13.45, 1.6, 29.16], [-8.54, -4.74, 29.1], [-7.17, -3.03, 29.04], [-10.99, -1.56, 28.54], [-9.09, -0.38, 28.13], [-5.1, -0.36, 28.13], [-10.18, -3.55, 28.12], [-3.96, 2.83, 28.16], [-10.94, 0.86, 28.22], [-7.1, -4.06, 27.56], [-8.42, -2.42, 27.5], [-5.79, -2.4, 27.65], [-7.11, 0.25, 27.32], [-5.07, 1.55, 26.79], [-9.01, 1.58, 26.75], [-3.15, -0.18, 37.98], [-9.55, 2.33, 37.9], [-12.19, 2.32, 37.89], [-3.27, -2.39, 37.91], [-6.88, 5.51, 37.06], [-12.93, 0.44, 37.17], [-1.14, 0.44, 37.15], [-6.1, 3.51, 37.31], [-7.84, 3.53, 37.3], [-7.02, 1.57, 37.0], [-10.87, 3.02, 36.45], [-4.66, -1.65, 36.51], [-9.43, 4.73, 36.51], [-3.13, 0.76, 36.14], [-8.93, 2.36, 35.76], [-5.05, 2.35, 35.77], [-6.95, 3.89, 35.32], [-13.51, 0.01, 35.08], [-0.59, 0.0, 35.07], [-7.01, 1.74, 34.92], [-10.86, 3.17, 34.36], [-8.88, 4.35, 34.27], [-12.96, -2.01, 34.27], [-2.21, 1.18, 34.23], [-4.05, 1.19, 34.23], [-3.19, -0.81, 34.09], [-7.24, -5.74, 33.51], [-8.33, 2.35, 33.36], [-5.66, 2.35, 33.36], [-6.9, 4.83, 33.15], [-12.91, -0.01, 32.74], [-1.22, -0.01, 32.74], [-3.12, 1.52, 32.32], [-9.48, 4.01, 32.12], [-4.57, -2.37, 32.11], [-3.19, -0.65, 31.95], [-7.24, -5.58, 31.39], [-5.04, 1.99, 31.23], [-8.95, 1.99, 31.24], [-13.97, -1.2, 31.23], [-7.8, 5.18, 31.24], [-6.96, 3.19, 31.14], [-3.22, -1.75, 30.54], [-4.52, -0.02, 30.36], [-1.83, -0.02, 30.37], [-10.87, 2.45, 30.16], [-8.88, 3.94, 29.8], [-4.97, 4.0, 29.7], [-6.88, 5.59, 29.31], [-5.65, 1.61, 29.1], [-8.36, 1.61, 29.09], [-6.93, 3.32, 29.04], [-3.2, -1.53, 28.48], [-1.27, -0.3, 28.14], [-12.86, -0.41, 28.14], [-9.97, 2.84, 28.19], [-11.72, 2.85, 28.17], [-3.16, 0.82, 28.22], [-7.04, 2.32, 27.49], [-8.27, 4.02, 27.68], [-5.67, 3.89, 27.48], [-14.83, 0.21, 27.26], [-12.8, 1.54, 26.89], [-9.01, -4.75, 26.73]], "relaxed_positions_A": [[-2.65, -1.84, 7.15], [-6.28, 0.06, 6.82], [-9.4, 2.34, 7.46], [-6.74, 2.99, 7.75], [-10.51, 0.95, 8.09], [-3.98, -0.37, 8.4], [-9.06, 4.52, 9.06], [-7.84, 3.08, 9.27], [-6.38, 1.13, 9.67], [-8.91, 1.83, 10.22], [-6.66, 3.81, 10.5], [-2.89, -0.45, 10.62], [-10.66, 2.21, 11.9], [-9.24, 4.27, 11.97], [-4.54, -0.1, 12.4], [-7.14, 0.56, 12.73], [-8.07, 4.96, 13.23], [-6.89, 3.55, 13.47], [-9.45, 2.14, 14.02], [-8.27, 0.73, 14.26], [-1.62, -1.24, 14.76], [-4.21, -0.58, 15.09], [-7.09, 1.42, 15.52], [-10.87, 3.48, 15.59], [-0.69, -0.21, 16.89], [-9.65, 1.86, 16.96], [-7.34, 3.85, 17.39], [-2.35, -1.85, 17.72], [-8.47, 2.55, 18.22], [-7.3, 1.14, 18.46], [-4.66, -0.27, 19.01], [-3.49, -1.68, 19.25], [-9.61, 2.71, 19.75], [-7.01, 3.38, 20.08], [-2.31, -0.99, 20.51], [-6.08, 1.07, 20.61], [-8.65, 3.78, 21.9], [-4.94, -0.48, 22.11], [-7.66, 1.4, 22.47], [-10.25, 2.1, 22.55], [-8.88, 0.07, 23.13], [-2.59, -1.13, 23.42], [-7.54, 3.61, 24.08], [-6.4, 2.18, 24.38], [-10.19, 0.26, 24.46], [-7.64, 0.77, 25.13], [-10.02, 2.7, 25.31], [-9.07, 4.97, 25.47], [-13.04, -1.84, 7.15], [-1.09, 0.06, 6.82], [-4.2, 2.34, 7.46], [-9.54, -3.37, 7.75], [-5.31, 0.95, 8.09], [-14.36, -0.37, 8.4], [-11.86, -1.85, 9.06], [-10.64, -3.28, 9.27], [-9.18, -5.24, 9.67], [-3.72, 1.83, 10.22], [-9.46, -2.56, 10.5], [-13.27, -0.45, 10.62], [-5.47, 2.21, 11.9], [-12.04, -2.1, 11.97], [-14.92, -0.1, 12.4], [-1.94, 0.56, 12.73], [-10.87, -1.41, 13.23], [-9.69, -2.82, 13.47], [-4.25, 2.14, 14.02], [-3.08, 0.73, 14.26], [-12.0, -1.24, 14.76], [-14.6, -0.58, 15.09], [-1.9, 1.42, 15.52], [-5.67, 3.48, 15.59], [-11.07, -0.21, 16.89], [-4.46, 1.86, 16.96], [-10.14, -2.51, 17.39], [-12.74, -1.85, 17.72], [-3.28, 2.55, 18.22], [-2.11, 1.14, 18.46], [-15.05, -0.27, 19.01], [-5.88, 4.69, 19.25], [-4.42, 2.71, 19.75], [-9.81, -2.99, 20.08], [-12.69, -0.99, 20.51], [-8.88, -5.3, 20.62], [-11.57, -2.57, 21.87], [-7.32, 5.86, 22.12], [-2.5, 1.53, 22.45], [-5.12, 2.1, 22.88], [-3.78, 0.32, 23.34], [-12.97, -1.23, 23.53], [-10.43, -2.6, 23.89], [-9.24, -4.02, 24.12], [-4.87, 0.46, 24.94], [-2.21, 1.01, 25.09], [-5.18, 3.14, 25.6], [-11.56, -1.33, 25.56], [-7.84, -1.84, 7.15], [-11.48, 0.06, 6.82], [-7.0, -4.03, 7.46], [-4.34, -3.37, 7.75], [-8.12, -5.42, 8.09], [-9.17, -0.37, 8.4], [-6.66, -1.85, 9.06], [-5.45, -3.28, 9.27], [-11.57, 1.13, 9.67], [-6.52, -4.54, 10.22], [-4.27, -2.56, 10.5], [-8.08, -0.45, 10.62], [-8.27, -4.16, 11.9], [-6.85, -2.1, 11.97], [-9.73, -0.1, 12.4], [-12.33, 0.56, 12.73], [-5.67, -1.41, 13.23], [-4.5, -2.82, 13.47], [-7.06, -4.23, 14.02], [-13.46, 0.73, 14.26], [-6.81, -1.24, 14.76], [-9.41, -0.58, 15.09], [-12.29, 1.42, 15.52], [-8.47, -2.88, 15.59], [-5.88, -0.21, 16.89], [-7.26, -4.51, 16.96], [-4.95, -2.51, 17.39], [-7.54, -1.85, 17.72], [-6.08, -3.82, 18.22], [-12.49, 1.14, 18.46], [-9.86, -0.27, 19.01], [-8.68, -1.68, 19.25], [-7.22, -3.65, 19.75], [-4.62, -2.99, 20.08], [-7.5, -0.99, 20.51], [-11.27, 1.06, 20.57], [-6.22, -2.66, 21.84], [-10.02, -0.58, 21.82], [-12.87, 1.38, 22.48], [-7.83, -4.27, 22.83], [-14.13, 0.19, 23.41], [-7.77, -1.42, 23.35], [-4.86, -2.74, 23.92], [-11.33, 2.14, 24.14], [-15.2, 0.29, 25.03], [-12.63, 1.01, 25.11], [-8.56, -3.08, 25.64], [-6.39, -1.52, 25.25], [-10.95, -0.16, 38.01], [-9.77, -4.02, 37.93], [-4.42, 2.34, 37.93], [-11.07, -2.38, 37.95], [-7.1, -0.84, 37.09], [-5.16, 0.46, 37.2], [-8.95, 0.46, 37.18], [-6.32, -2.84, 37.34], [-8.05, -2.82, 37.34], [-7.24, -4.78, 37.04], [-11.08, -3.33, 36.49], [-12.46, -1.63, 36.54], [-9.65, -1.62, 36.54], [-10.93, 0.77, 36.18], [-9.15, -3.99, 35.8], [-5.27, -4.0, 35.81], [-7.17, -2.46, 35.35], [-5.74, 0.02, 35.11], [-8.4, 0.02, 35.11], [-7.23, -4.61, 34.96], [-11.08, -3.18, 34.4], [-9.1, -2.0, 34.31], [-5.19, -2.0, 34.3], [-10.01, 1.2, 34.26], [-11.86, 1.2, 34.27], [-11.0, -0.79, 34.13], [-7.05, 0.64, 33.55], [-8.55, -4.0, 33.4], [-5.88, -4.0, 33.4], [-7.12, -1.52, 33.19], [-5.13, 0.01, 32.77], [-9.02, 0.01, 32.77], [-10.93, 1.54, 32.36], [-9.7, -2.34, 32.15], [-12.37, -2.35, 32.15], [-10.99, -0.63, 31.98], [-7.06, 0.79, 31.41], [-12.84, 2.0, 31.3], [-9.18, -4.38, 31.27], [-6.2, -1.19, 31.28], [-8.04, -1.19, 31.28], [-7.19, -3.18, 31.16], [-11.02, -1.75, 30.58], [-12.32, -0.03, 30.42], [-9.64, -0.02, 30.41], [-3.1, 2.42, 30.13], [-9.11, -2.39, 29.77], [-5.21, -2.42, 29.82], [-7.12, -0.8, 29.36], [-13.47, 1.61, 29.21], [-8.56, -4.73, 29.14], [-7.19, -3.02, 29.05], [-11.02, -1.58, 28.57], [-9.14, -0.39, 28.16], [-5.06, -0.35, 28.15], [-10.19, -3.54, 28.11], [-3.96, 2.85, 28.16], [-10.97, 0.88, 28.26], [-7.11, -4.06, 27.58], [-8.47, -2.43, 27.53], [-5.77, -2.4, 27.7], [-7.14, 0.26, 27.36], [-5.06, 1.55, 26.78], [-9.01, 1.57, 26.75], [-3.16, -0.16, 38.01], [-9.57, 2.35, 37.93], [-12.21, 2.34, 37.93], [-3.28, -2.38, 37.95], [-6.89, 5.53, 37.09], [-12.95, 0.46, 37.2], [-1.16, 0.46, 37.18], [-6.11, 3.53, 37.34], [-7.85, 3.55, 37.34], [-7.03, 1.58, 37.04], [-10.88, 3.04, 36.49], [-4.67, -1.63, 36.54], [-9.44, 4.75, 36.54], [-3.14, 0.77, 36.18], [-8.94, 2.38, 35.8], [-5.06, 2.37, 35.81], [-6.96, 3.91, 35.35], [-13.53, 0.02, 35.11], [-0.61, 0.02, 35.11], [-7.02, 1.75, 34.96], [-10.87, 3.18, 34.4], [-8.89, 4.37, 34.31], [-12.98, -2.0, 34.3], [-2.22, 1.2, 34.26], [-4.07, 1.2, 34.27], [-3.21, -0.79, 34.13], [-7.26, -5.73, 33.55], [-8.35, 2.36, 33.4], [-5.67, 2.37, 33.4], [-6.92, 4.85, 33.19], [-12.92, 0.01, 32.77], [-1.23, 0.01, 32.77], [-3.14, 1.54, 32.36], [-9.49, 4.02, 32.15], [-4.58, -2.35, 32.15], [-3.21, -0.63, 31.98], [-7.26, -5.57, 31.41], [-5.05, 2.0, 31.27], [-8.97, 1.99, 31.27], [-13.99, -1.2, 31.27], [-7.83, 5.18, 31.27], [-6.97, 3.19, 31.14], [-3.24, -1.74, 30.57], [-4.53, -0.02, 30.41], [-1.85, -0.02, 30.41], [-10.89, 2.44, 30.17], [-8.9, 3.96, 29.8], [-4.99, 3.99, 29.75], [-6.9, 5.57, 29.36], [-5.66, 1.62, 29.13], [-8.39, 1.6, 29.13], [-6.95, 3.33, 29.03], [-3.24, -1.58, 28.52], [-1.31, -0.31, 28.19], [-12.87, -0.41, 28.2], [-10.0, 2.82, 28.17], [-11.73, 2.84, 28.15], [-3.16, 0.86, 28.25], [-7.05, 2.31, 27.51], [-8.32, 3.99, 27.69], [-5.66, 3.87, 27.51], [-14.85, 0.23, 27.29], [-12.82, 1.48, 26.89], [-9.06, -4.74, 26.73]], "largest_force_eV_per_A": 0.012}, "run_times": ["structure search with the learned potential PET-MAD and D3 (272 atoms): 862 s on 16 vCPUs (AMD EPYC).", "r²SCAN+rVV10 potentials and edges of a bulk crystal in our DFT code (12 atoms): 7 s on 16 vCPUs (AMD EPYC).", "HSE06 band edges of a bulk crystal in our DFT code (12 atoms): 18 s on 16 vCPUs (Intel Xeon).", "r²SCAN+rVV10 relaxation of a slab in our DFT code, 7 runs (128 to 272 atoms): 238 to 2,198 s each on 16 vCPUs (Intel Xeon).", "r²SCAN+rVV10 single point of a slab in our DFT code, 3 runs (272 atoms): 362 to 873 s each on 60 vCPUs (AMD EPYC, Intel Xeon).", "r²SCAN+rVV10 single point of a slab in our DFT code, 4 runs (128 to 144 atoms): 209 to 377 s each on 16 vCPUs (Intel Xeon)."]}